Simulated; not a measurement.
{"formula": "Cs4PoO5", "space_group": "I4", "property": "orbital make-up of the electronic states", "method": {"name": "r²SCAN, with Löwdin's projections of the states", "program": "our DFT code", "known_error": "In our tests on 61 crystals, our DFT code and VASP agreed within 0.05 eV on a centre and 1 point on a share nine times in ten, but another choice of orbitals often changes a share by 10 to 60% of itself, and typically moves a centre by 0.1 eV, or by 0.3 for an early metal's d and 0.7 for a metal's p."}, "notes": ["Our DFT code projects the states on free atoms' orbitals, made orthogonal by Löwdin's method, and our own script averages over energy, so counts and shares are approximate.", "A shell's centre is the mean energy of the middle 80% of its filled states, over all its element's atoms, and its marks are the means around their 10% and 90% points. Its count includes its share of the bonds, so a formally empty shell has one too.", "What a shell has below the lowest energy that is counted, as in the 2s bands of N, O and F, is left out, so its count can be short.", "Energies are from the valence-band top, and states are counted down to −12 eV, or −17 for Cs 5p. A shell may have gaps between its marks, so its centre is a mean and needn't be a level. Weight in a distant band can pull a mark far out, and the centre too.", "The shares of the highest filled and the lowest empty state are means over any states that are degenerate with them. Those within 0.3 eV can differ, since a flatter band nearby can outweigh that state.", "The rest of the states lies in shells that aren't named, such as most elements' outer s, or in no orbital, as between the atoms. At the lowest empty state it is so large that the named shells are a poor description. Most metals' empty p shells aren't projected on, so their neighbours' counts and shares take in part of that weight.", "The empty d shell of Cs isn't projected on, so the other atoms' shares take in part of that weight.", "These states are calculated without spin–orbit coupling, which would split Cs 5p and Po 6p.", "The remaining notes are on the crystal's structure and ground state.", "Nearly all the compounds of Po from which the hull is built are copies of like elements' compounds, so a missing competing phase is likelier than usual."], "caution": "The crystal's structure or ground state is in some doubt; see the notes after the results.", "values": {"filled_shells": {"Cs 5p": {"electrons_per_atom": 5.9, "centre_eV": -7.47, "lower_mark_eV": -8.1, "upper_mark_eV": -7.0}, "Po 6p": {"electrons_per_atom": 1.5, "centre_eV": -3.74, "lower_mark_eV": -4.0, "upper_mark_eV": -3.6}, "O 2p": {"electrons_per_atom": 5.1, "centre_eV": -1.3, "lower_mark_eV": -4.1, "upper_mark_eV": -0.3}}, "shares_within_0.3_eV_of_the_valence_band_top_percent": {"O 2p": 97, "the rest": 3}, "shares_within_0.3_eV_of_the_conduction_band_bottom_percent": {"O 2p": 60, "Po 6p": 2, "the rest": 37}, "shares_of_the_highest_filled_state_percent": {"O 2p": 97, "the rest": 3}, "shares_of_the_lowest_empty_state_percent": {"O 2p": 52, "Po 6p": 2, "the rest": 46}}, "structure": {"cell": {"a": 8.956, "c": 6.158}, "sites": [["Cs", "8c", 0.0945, 0.3004, 0], ["Po", "2a", 0, 0, 0.4679], ["O", "2a", 0, 0, 0.1473], ["O", "8c", 0.0746, 0.211, 0.5268]], "relaxed_in": "r²SCAN", "starting_structure": "a guess, made by putting other elements into another crystal's structure, with its cell estimated from like compounds, by learned potentials and a fit to DFT's volumes"}, "ground_state": {"method": "r²SCAN", "program": "our DFT code", "energy_above_hull_meV_per_atom": 0, "magnetic_order": "none"}, "notes_on_the_results": {"notes": ["The highest energy at which Cs 5p holds most of the states is −6.90 eV, and the next band begins 3.00 eV above that.", "The remaining notes are on the crystal's structure and ground state.", "Spin–orbit coupling narrows the gap in r²SCAN little, if at all. In our tests on such compounds of Pb, Bi or Po, that gap was typically 20 to 30% narrower than HSE06's, which may itself be too wide."]}, "run_times": {"this_property": ["Our DFT code, r²SCAN single point with density of states (10 atoms, 5×5×5 k-mesh, 11×11×11 k-mesh for the density of states): 44 s on 16 vCPUs (Intel Xeon)."]}}